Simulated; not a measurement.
{"series": "The (111) films of Al3Sc (L12), with F on the upper face", "what_changes": "the thickness", "about": "These values are gathered from the members' own records, and the series may have further members that aren't given here. A pair of members is compared in the methods that have both. The methods disagree on it if two put it in opposite orders, each by more than any stated margin, and it's otherwise too close to tell if one is within that margin. Signs are counted likewise. A percentage is null where the mean size is within the margin. Agreement between methods doesn't show that they're right.", "quantities": [{"quantity": "the ballistic conductance per area along [10-1], in 1/(fΩ m²)", "methods_and_checks": [{"for": ["0.71 nm, of Al9Sc3F"], "about": "Plane-wave DFT in VASP, for perfect, free-standing cuts through the crystal, relaxed in r²SCAN, and scaled to each other method's lattice. The cover has one atom in each repeat of the bare film, or 3.5 per nm². It's perfectly ordered, so it changes the bands but scatters nothing. Its atoms lie 5.8 Å apart, in rows that are 5.0 Å apart and run at 0° to [10-1] and 90° to [1-21]. Sizes are nominal. The ballistic conductance counts the open channels at 300 K, and isn't a resistivity. It hasn't been checked against measurements."}, {"for": ["1.18 nm, of Al15Sc5F", "1.89 nm, of Al24Sc8F", "3.07 nm, of Al39Sc13F"], "about": "Plane-wave DFT in VASP, for perfect, free-standing cuts through the crystal, relaxed in r²SCAN, and scaled to each other method's lattice. The cover has one atom in each repeat of the bare film, or 3.5 per nm². It's perfectly ordered, so it changes the bands but scatters nothing. Its atoms lie 5.8 Å apart, in rows that are 5.0 Å apart and run at 60° to [10-1] and 30° to [1-21]. Sizes are nominal. The ballistic conductance counts the open channels at 300 K, and isn't a resistivity. It hasn't been checked against measurements."}], "members": [{"member": "0.71 nm, of Al9Sc3F", "note": "In PBEsol the conductance changes by over half within 0.1 eV of the chemical potential, so a small error in the levels would move it much. Of the bare film. In r²SCAN, PBEsol and RPBE the conductance changes by over half within 0.1 eV of the chemical potential, so a small error in the levels would move it much.", "r²SCAN": 0.263, "PBEsol": 0.265, "RPBE": 0.264}, {"member": "1.18 nm, of Al15Sc5F", "r²SCAN": 0.316, "PBEsol": 0.317, "RPBE": 0.307}, {"member": "1.89 nm, of Al24Sc8F", "r²SCAN": 0.331, "PBEsol": 0.334, "RPBE": 0.33}, {"member": "3.07 nm, of Al39Sc13F", "r²SCAN": 0.364, "PBEsol": 0.366, "RPBE": 0.357}], "agreement": {"margin": 0.02, "all methods": {"on_each_member's_sign": {"agree": 4, "disagree": 0}, "on_each_pair's_order": {"agree": 5, "disagree": 0, "too_close_to_tell": 1}}, "PBEsol against r²SCAN": {"on_each_member's_sign": {"agree": 4, "disagree": 0}, "on_each_pair's_order": {"agree": 5, "disagree": 0, "too_close_to_tell": 1}, "mean_difference": 0.002, "mean_absolute_difference_as_percent_of_the_mean_size": 0.6, "mean_absolute_difference_in_changes_between_members_as_percent_of_their_mean_size": 1.9}, "RPBE against r²SCAN": {"on_each_member's_sign": {"agree": 4, "disagree": 0}, "on_each_pair's_order": {"agree": 5, "disagree": 0, "too_close_to_tell": 1}, "mean_difference": -0.004, "mean_absolute_difference_as_percent_of_the_mean_size": 1.4, "mean_absolute_difference_in_changes_between_members_as_percent_of_their_mean_size": 11.3}}}, {"quantity": "the ballistic conductance per area along [1-21], in 1/(fΩ m²)", "methods_and_checks": [{"for": ["0.71 nm, of Al9Sc3F"], "about": "Plane-wave DFT in VASP, for perfect, free-standing cuts through the crystal, relaxed in r²SCAN, and scaled to each other method's lattice. The cover has one atom in each repeat of the bare film, or 3.5 per nm². It's perfectly ordered, so it changes the bands but scatters nothing. Its atoms lie 5.8 Å apart, in rows that are 5.0 Å apart and run at 0° to [10-1] and 90° to [1-21]. Sizes are nominal. The ballistic conductance counts the open channels at 300 K, and isn't a resistivity. It hasn't been checked against measurements."}, {"for": ["1.18 nm, of Al15Sc5F", "1.89 nm, of Al24Sc8F", "3.07 nm, of Al39Sc13F"], "about": "Plane-wave DFT in VASP, for perfect, free-standing cuts through the crystal, relaxed in r²SCAN, and scaled to each other method's lattice. The cover has one atom in each repeat of the bare film, or 3.5 per nm². It's perfectly ordered, so it changes the bands but scatters nothing. Its atoms lie 5.8 Å apart, in rows that are 5.0 Å apart and run at 60° to [10-1] and 30° to [1-21]. Sizes are nominal. The ballistic conductance counts the open channels at 300 K, and isn't a resistivity. It hasn't been checked against measurements."}], "members": [{"member": "0.71 nm, of Al9Sc3F", "note": "In PBEsol the conductance changes by over half within 0.1 eV of the chemical potential, so a small error in the levels would move it much. Of the bare film. In r²SCAN, PBEsol and RPBE the conductance changes by over half within 0.1 eV of the chemical potential, so a small error in the levels would move it much.", "r²SCAN": 0.283, "PBEsol": 0.287, "RPBE": 0.284}, {"member": "1.18 nm, of Al15Sc5F", "r²SCAN": 0.29, "PBEsol": 0.298, "RPBE": 0.291}, {"member": "1.89 nm, of Al24Sc8F", "r²SCAN": 0.317, "PBEsol": 0.322, "RPBE": 0.313}, {"member": "3.07 nm, of Al39Sc13F", "r²SCAN": 0.349, "PBEsol": 0.353, "RPBE": 0.346}], "agreement": {"margin": 0.02, "all methods": {"on_each_member's_sign": {"agree": 4, "disagree": 0}, "on_each_pair's_order": {"agree": 5, "disagree": 0, "too_close_to_tell": 1}}, "PBEsol against r²SCAN": {"on_each_member's_sign": {"agree": 4, "disagree": 0}, "on_each_pair's_order": {"agree": 5, "disagree": 0, "too_close_to_tell": 1}, "mean_difference": 0.00525, "mean_absolute_difference_as_percent_of_the_mean_size": 1.7, "mean_absolute_difference_in_changes_between_members_as_percent_of_their_mean_size": 5.8}, "RPBE against r²SCAN": {"on_each_member's_sign": {"agree": 4, "disagree": 0}, "on_each_pair's_order": {"agree": 5, "disagree": 0, "too_close_to_tell": 1}, "mean_difference": -0.00125, "mean_absolute_difference_as_percent_of_the_mean_size": 0.7, "mean_absolute_difference_in_changes_between_members_as_percent_of_their_mean_size": 8.4}}}, {"quantity": "the adsorption energy over half a molecule, in eV", "methods_and_checks": [{"for": ["0.71 nm, of Al9Sc3F"], "about": "Plane-wave DFT in VASP, for perfect, free-standing cuts through the crystal, relaxed in r²SCAN, and scaled to each other method's lattice. The cover has one atom in each repeat of the bare film, or 3.5 per nm². It's perfectly ordered, so it changes the bands but scatters nothing. Its atoms lie 5.8 Å apart, in rows that are 5.0 Å apart and run at 0° to [10-1] and 90° to [1-21]. Sizes are nominal. The ballistic conductance counts the open channels at 300 K, and isn't a resistivity. It hasn't been checked against measurements."}, {"for": ["1.18 nm, of Al15Sc5F", "1.89 nm, of Al24Sc8F", "3.07 nm, of Al39Sc13F"], "about": "Plane-wave DFT in VASP, for perfect, free-standing cuts through the crystal, relaxed in r²SCAN, and scaled to each other method's lattice. The cover has one atom in each repeat of the bare film, or 3.5 per nm². It's perfectly ordered, so it changes the bands but scatters nothing. Its atoms lie 5.8 Å apart, in rows that are 5.0 Å apart and run at 60° to [10-1] and 30° to [1-21]. Sizes are nominal. The ballistic conductance counts the open channels at 300 K, and isn't a resistivity. It hasn't been checked against measurements."}], "members": [{"member": "0.71 nm, of Al9Sc3F", "note": "In PBEsol the conductance changes by over half within 0.1 eV of the chemical potential, so a small error in the levels would move it much. Of the bare film. In r²SCAN, PBEsol and RPBE the conductance changes by over half within 0.1 eV of the chemical potential, so a small error in the levels would move it much.", "r²SCAN": -4.72, "PBEsol": -4.47, "RPBE": -4.25}, {"member": "1.18 nm, of Al15Sc5F", "r²SCAN": -4.64, "PBEsol": -4.39, "RPBE": -4.14}, {"member": "1.89 nm, of Al24Sc8F", "r²SCAN": -4.64, "PBEsol": -4.39, "RPBE": -4.13}, {"member": "3.07 nm, of Al39Sc13F", "r²SCAN": -4.62, "PBEsol": -4.36, "RPBE": -4.11}], "agreement": {"margin": 0.03, "all methods": {"on_each_member's_sign": {"agree": 4, "disagree": 0}, "on_each_pair's_order": {"agree": 3, "disagree": 0, "too_close_to_tell": 3}}, "PBEsol against r²SCAN": {"on_each_member's_sign": {"agree": 4, "disagree": 0}, "on_each_pair's_order": {"agree": 3, "disagree": 0, "too_close_to_tell": 3}, "mean_difference": 0.252, "mean_absolute_difference_as_percent_of_the_mean_size": 5.4, "mean_absolute_difference_in_changes_between_members_as_percent_of_their_mean_size": 10.0}, "RPBE against r²SCAN": {"on_each_member's_sign": {"agree": 4, "disagree": 0}, "on_each_pair's_order": {"agree": 3, "disagree": 0, "too_close_to_tell": 3}, "mean_difference": 0.497, "mean_absolute_difference_as_percent_of_the_mean_size": 10.7, "mean_absolute_difference_in_changes_between_members_as_percent_of_their_mean_size": 43.3}}}]}